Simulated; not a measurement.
{"formula": "Gd5Pd2O12", "space_group": "C2/m", "property": "plasma frequency and Fermi velocity", "method": {"name": "r²SCAN", "program": "The DFT code and BoltzTraP2 26.3.1", "known_error": "In our tests on 28 metals, its plasma frequencies missed the measured ones by 13% in the median and were mostly too high, most of all in the magnets Fe and FeSn, at 1.7 and 2.6 times the measured."}, "notes": ["BoltzTraP2 interpolated the bands from 632 irreducible k-points. The sums over the Fermi surface are at 300 K, without spin–orbit coupling. The plasma frequency is Drude's, unscreened. All electrons are taken to have one mean free path λ, which isn't calculated. Correlations that make electrons heavier are left out.", "These are the figures of the magnetic order that is given, and can change much with that order.", "The remaining notes are on the crystal's structure and ground state.", "Without a U, r²SCAN can turn an insulating oxide or halide with moments into a metal.", "r²SCAN can choose the wrong magnetic order in a metal."], "caution": "The crystal's structure or ground state is in some doubt; see the notes after the results.", "structure": {"cell": {"a": 12.531, "b": 5.896, "c": 7.314, "beta": 107.08}, "sites": [["Gd", "2a", 0, 0, 0], ["Gd", "4i", 0.3028, 0, 0.1419], ["Gd", "4i", 0.3068, 0, 0.6657], ["Pd", "4h", 0, 0.2471, 0.5], ["O", "4i", 0.0001, 0, 0.6816], ["O", "4i", 0.4998, 0, 0.3151], ["O", "8j", 0.1525, 0.2492, 0.0741], ["O", "8j", 0.1646, 0.262, 0.5829]], "relaxed_in": "r²SCAN", "starting_structure": "a guess, made by putting other elements into another crystal's structure, and relaxing or resizing it with learned potentials"}, "values": {"plasma_frequency_eV": 0.85, "rms_fermi_velocity_1e5_m_per_s": 0.87, "resistivity_times_mean_free_path_1e-16_ohm_m2": 63.2, "lowest_plasma_frequency_eV": 0.44, "highest_plasma_frequency_eV": 1.26, "resistivity_times_mean_free_path_along_best_axis_1e-16_ohm_m2": 30.4, "resistivity_times_mean_free_path_along_worst_axis_1e-16_ohm_m2": 207, "spin_polarisation_of_current_percent": 100}, "ground_state": {"method": "r²SCAN", "program": "dft", "energy_above_hull_meV_per_atom": 26, "magnetic_order": "ferromagnetic", "kind_of_order_is_decided_in_this_method": false}, "notes_on_the_results": {"notes": ["The plasma frequency is 1.26 eV along b, 0.63 at 13° from [10−1] and 0.44 at 18° from [101], with a root mean square of 0.85.", "The resistivity times λ is 30.4 × 10⁻¹⁶ Ω m² along b, 103 at 11° from [10−1] and 207 at 19° from [101], with a harmonic mean of 63.2.", "The mean plasma frequency is 0.85 eV for the majority spin and 0.02 eV for the minority spin, which add in squares. In these sums the two spins have 0.50 and 0.00 states per eV and atom. With one relaxation time, the current's spin polarisation is 100%, in favour of the majority spin.", "The remaining notes are on the crystal's structure and ground state.", "The magnetic order is undecided, since the lowest states are too close to rank with confidence."]}, "run_times": {"this_property": ["r²SCAN single point with band energies, 9 runs (19 atoms, 384 k-points, spin-polarised): from 69 s (bands at 160 k-points) to 2.2 min (bands at 262 k-points) on 16 vCPUs (Intel Xeon), summing to 14 min.", "BoltzTraP2, band interpolation and Boltzmann transport, 3 runs (19 atoms): from 3 s (11 bands, 88 irreducible k-points) to 4 s (12 bands, 632 irreducible k-points) on 4 vCPUs (AMD EPYC), summing to 10 s.", "Together these used 3.7 vCPU-hours."]}}